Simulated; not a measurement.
{"title": "Diffusion of Au through hexagonal NbN, as an interstitial", "series": ["Au in conducting nitrides, between the sites", "Guests in hexagonal NbN, between the sites"], "method": "Plane-wave PAW DFT in our DFT code, in a neutral periodic cell of the ideal crystal, of fixed size, at 0 K, with no zero-point energy or spin–orbit coupling. The learned potential PET-OMat-S 1.0 proposed starting structures, and gives none of the values. r²SCAN relaxed them with quicker settings: a 2×2×2 k-mesh, a smearing of 0.2 eV, coarser grids, larger cores for a host's late metals, and plane waves that fade out around 390 eV. r²SCAN's energies are single points at those structures, on a 6×6×6 mesh (interpolated from a coarser one) with that cutoff at 510 eV and a search for lower electronic and magnetic states, and are extrapolated from a smearing of 0.1 eV to none. PBEsol, RPBE and optB86b-vdW gave single points on the coarse mesh, with spin only where r²SCAN has moments and with those structures stretched to each one's own lattice, and take r²SCAN's correction for the mesh.", "search": "The potential found 14 forms and tried 117 paths between them. r²SCAN then made 35 relaxations, screened the saddles that could matter by single points, and made 34 climbing-image elastic bands, from bent starts. No saddle's vibrations were calculated. The search lets the guest push out a host atom that stays near, but adds no other defect to the ideal crystal. This is diffusion through the perfect lattice, while in a real film grain boundaries are often much faster.", "definitions": "The migration barrier is the highest saddle of the lowest path found on which the guest can travel without end, over the defect's lowest form. The highest saddle over the guest's own element is the solution energy plus the barrier. The guest comes from face-centred cubic Au. A relaxation volume is by how much the defect would swell the crystal at a fixed shape (which the bulk modulus also assumes), and directions are on the conventional cell's three axes.", "known_errors": "Interstitials' barriers in compounds haven't been checked against measurements. In tests, a final mesh 1.6 times as dense moved 9 barriers by 0.01 eV on average (0.4% of their size, and 0.03 eV at most), and 21 vacancies' formation energies by 0.03 eV on average (1.4% of their size, and 0.13 eV at most). Cells of twice the size moved 14 barriers by 0.09 eV on average (3.0% of their size, and 0.39 eV at most), and 12 vacancies' formation energies by 0.07 eV on average (2.3% of their size, and 0.29 eV at most). VASP in our DFT code's place moved 7 barriers by 0.01 eV on average (0.3% of their size, and 0.02 eV at most), and 4 vacancies' formation energies by 0.01 eV on average (0.3% of their size, and 0.02 eV at most). The search can miss a lower path or form. Of 53 routes that a test searched again, twice as hard and with other potentials, 4 ended with a saddle or a resting form over 0.1 eV lower, and 2 with one that much higher, by up to 23% of the barrier. ", "host": {"name": "hexagonal NbN", "structure": "WC type", "space_group": "P-6m2 (187)", "r²SCAN lattice constants, Å": [2.953, 2.953, 2.876], "r²SCAN bulk modulus, GPa": 332, "supercell": "128 sites, at least 11.5 Å from their images", "formation energy, eV per atom": {"r²SCAN": -1.33, "PBEsol": -1.33, "RPBE": -0.95, "optB86b-vdW": -1.34}, "r²SCAN mean Bader charges, e": {"Nb": 1.59, "N": -1.59}, "r²SCAN chemical potentials, in eV from the pure elements'": {"Nb-rich": {"Nb": 0.0, "N": -2.66}, "N-rich": {"Nb": -2.66, "N": 0.0}}}, "values": {"migration barrier, eV": {"r²SCAN": 2.36, "PBEsol": 2.26, "RPBE": 2.13, "optB86b-vdW": 2.33}, "solution energy, eV": {"r²SCAN": 13.21, "PBEsol": 13.04, "RPBE": 12.45, "optB86b-vdW": 12.87}, "highest saddle over the guest's own element, eV": {"r²SCAN": 15.57, "PBEsol": 15.29, "RPBE": 14.59, "optB86b-vdW": 15.2}, "directions": "That barrier is for travel within the (0 0 1) plane or any equivalent.", "migration barrier in all three dimensions, eV": {"r²SCAN": 3.26, "PBEsol": 3.27, "RPBE": 3.13, "optB86b-vdW": 3.29}, "with the guest never resting on a host atom's site": {"lowest such form over the lowest of all, eV": {"r²SCAN": 1.3, "PBEsol": 1.29, "RPBE": 1.35, "optB86b-vdW": 1.36}, "migration barrier from that form, eV": {"r²SCAN": 1.96, "PBEsol": 1.98, "RPBE": 1.78, "optB86b-vdW": 1.93}}, "agreement": "r²SCAN, PBEsol, RPBE and optB86b-vdW put the migration barrier from 2.13 to 2.36 eV, a spread of 10% of r²SCAN's value."}, "rates": {"about": "Each is log₁₀ of a rate in s⁻¹, as ν exp(−E/kT) with that functional's energy. ν is 2.9 THz, the frequency in a sine-shaped well of the limiting hop's r²SCAN height, length and mass. That leaves out the entropy and the number of equivalent hops, which can add two or more decades, and an error of 0.1 eV is 0.75 decades at 400 °C.", "one interstitial's passages over the highest saddle": {"100 °C": {"r²SCAN": -19.4, "PBEsol": -18.0, "RPBE": -16.4, "optB86b-vdW": -19.0}, "400 °C": {"r²SCAN": -5.2, "PBEsol": -4.4, "RPBE": -3.5, "optB86b-vdW": -5.0}, "800 °C": {"r²SCAN": 1.4, "PBEsol": 1.9, "RPBE": 2.4, "optB86b-vdW": 1.5}}}, "the lowest form, in r²SCAN": {"form": "The guest is on a site of N, 0.04 Å from its centre. An atom of N (2.0 Å from the guest) lies off the sites, 1.9 Å from an atom of Nb.", "guest's nearest atoms' distances, Å": {"N": [2.05], "Nb": [2.43, 2.44, 2.44, 2.45, 2.51, 2.51]}, "guest's Bader charge, e": -0.82, "guest's Bader volume, Å³": 16.2, "guest's moment, μB": 0.07, "relaxation volume, Å³": 28.1, "atoms around the guest (x y z from it, Å)": "N -1.33 -0.76 1.36; Nb 1.62 0.94 -1.54; Nb 0.05 -1.89 -1.55; Nb -1.61 0.99 -1.55; Nb 1.64 0.95 1.55; Nb 0.14 -1.95 1.56; Nb -1.62 1.10 1.56; N 0.03 0.02 -2.94; N 3.03 0.05 0.01; N 1.55 2.61 0.01; N 1.53 -2.62 0.01; N -1.51 2.65 0.01; N 0.15 0.09 3.05; N -1.44 -2.69 -0.11; N -3.05 0.10 -0.11"}, "the highest saddle, in r²SCAN": {"on a hop in which": "the guest moves 1.53 Å, an atom of Nb moves 1.45 Å and an atom of Nb moves 1.07 Å", "guest's nearest atoms' distances, Å": {"N": [1.98, 2.01], "Nb": [2.38, 2.4, 2.54, 2.56]}, "guest's Bader charge, e": -0.28, "guest's Bader volume, Å³": 15.2, "guest's moment, μB": 0.0, "relaxation volume, Å³": 31.2, "atoms around the guest (x y z from it, Å)": "N -1.89 -0.15 -0.56; N 1.91 -0.08 -0.60; Nb 0.10 1.09 -2.11; Nb 0.06 1.16 2.11; Nb -1.57 -1.75 0.94; Nb 1.63 -1.73 0.94; N 0.04 -2.59 -0.53; N 0.06 2.79 -0.69; N -1.65 -0.07 2.40; N 1.74 -0.07 2.37; Nb -1.47 -1.66 -1.97; Nb 1.56 -1.66 -1.97; Nb -2.95 0.89 0.93; Nb 3.03 0.90 0.92; N 0.04 -2.54 2.35"}, "path": {"about": "Energies here are r²SCAN's with the quicker settings, over form A, which is the lowest with the final ones. These hops can be repeated without end, and each round advances the guest by 2.56 Å along [1 2 0] on average.", "forms": {"A": {"energy, eV": 0.0, "form": "The guest is on a site of N, 0.04 Å from its centre. An atom of N (2.0 Å from the guest) lies off the sites, 1.9 Å from an atom of Nb."}, "B": {"energy, eV": 1.03, "form": "The guest is on a site of Nb, 0.57 Å from its centre. Empty or shared site: Nb (3.4 Å from the guest). An atom of Nb (2.3 Å from the guest) lies off the sites, 2.01 Å from an atom of N. An atom of Nb (4.6 Å from the guest) lies off the sites, 1.93 Å from an atom of N."}, "C": {"energy, eV": 1.36, "form": "The guest lies off the sites, 1.39 Å from the nearest."}}, "hops": [{"from": "B", "to": "C", "in which": "the guest moves 1.53 Å, an atom of Nb moves 1.45 Å and an atom of Nb moves 1.07 Å", "top, eV": 2.36}, {"from": "C", "to": "C", "in which": "the guest moves 0.8 Å and an atom of N moves 0.79 Å", "top, eV": 1.65}, {"from": "C", "to": "B", "in which": "the guest moves 1.53 Å, an atom of Nb moves 1.45 Å and an atom of Nb moves 1.07 Å", "top, eV": 2.36}]}, "run_times": ["r²SCAN relaxation of the perfect supercell, in our DFT code (128 atoms): 78 s on 16 vCPUs (AMD EPYC).", "r²SCAN single points at the full cutoff, on the fine mesh with a search for lower electronic states, and on the coarse mesh, in our DFT code (128 atoms): 542 s on 16 vCPUs (AMD EPYC).", "single points in PBEsol, RPBE, optB86b-vdW, in our DFT code (128 atoms): 111 s on 8 vCPUs (AMD EPYC).", "relaxations of a reference crystal or molecule in each functional, in our DFT code, 8 runs (1 to 2 atoms): 7 to 22 s each on 8 vCPUs (AMD EPYC, Intel Xeon).", "a search for forms and paths with the learned potential PET-OMat-S 1.0, which only proposes structures, 2 runs (129 atoms): 1,963 to 4,908 s each on 8 vCPUs (AMD EPYC).", "a stretch of the search for the lowest path, which is many r²SCAN relaxations and elastic bands, in our DFT code, 8 runs (129 atoms): 2,839 to 4,342 s each on 16 vCPUs (AMD EPYC, Intel Xeon).", "a stretch of the search for the lowest path, which is many r²SCAN relaxations and elastic bands, in our DFT code (129 atoms): 112 s on one H100.", "r²SCAN single points at the full cutoff, on the fine mesh with a search for lower electronic states, and on the coarse mesh, in our DFT code, 4 runs (129 atoms): 37 to 66 s each on one H100.", "single points in PBEsol, RPBE, optB86b-vdW, in our DFT code (129 atoms): 48 s on one H100."]}